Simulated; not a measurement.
{"formula": "Ti8Pt7Al15", "space_group": "Imm2", "property": "orbital make-up of the electronic states", "method": {"name": "r²SCAN, with Löwdin's projections of the states", "program": "our DFT code", "known_error": "In our tests on 61 crystals, our DFT code and VASP agreed within 0.05 eV on a centre and 1 point on a share nine times in ten, but another choice of orbitals often changes a share by 10 to 60% of itself, and typically moves a centre by 0.1 eV, or by 0.3 for an early metal's d and 0.7 for a metal's p."}, "notes": ["Our DFT code projects the states on free atoms' orbitals, made orthogonal by Löwdin's method, and our own script averages over energy, so counts and shares are approximate.", "A shell's centre is the mean energy of the middle 80% of its filled states, over all its element's atoms, and its marks are the means around their 10% and 90% points. Its count includes its share of the bonds, so a formally empty shell has one too.", "Energies are from the Fermi level, and states are counted down to −12 eV, or −17 for Ti 3d and Al 3p. A shell may have gaps between its marks, so its centre is a mean and needn't be a level. Weight in a distant band can pull a mark far out, and the centre too.", "Densities of states are of both spins, and are converged to about 5%, except beside narrow peaks and in dips. Those at the Fermi level are averaged over about 0.1 eV, so beside a steep edge they take in its tail.", "The rest of the states lies in shells that aren't named, such as most elements' outer s, or in no orbital, as between the atoms. Most metals' empty p shells aren't projected on, so their neighbours' counts and shares take in part of that weight.", "These states are calculated without spin–orbit coupling, which would split Pt 5d.", "The remaining notes are on the crystal's structure and ground state.", "r²SCAN can give a metal moments that are too large, or that the real one lacks, and can choose the wrong order."], "caution": "The crystal's structure or ground state is in some doubt; see the notes after the results.", "values": {"filled_shells": {"Ti 3d": {"electrons_per_atom": 3.0, "centre_eV": -1.94, "lower_mark_eV": -5.4, "upper_mark_eV": -0.4}, "Pt 5d": {"electrons_per_atom": 8.9, "centre_eV": -5.05, "lower_mark_eV": -6.5, "upper_mark_eV": -3.2}, "Al 3p": {"electrons_per_atom": 2.3, "centre_eV": -4.16, "lower_mark_eV": -8.2, "upper_mark_eV": -1.3}}, "states_at_the_fermi_level_per_eV_per_atom": 0.13, "mean_states_per_eV_per_atom_in_ranges_from_the_fermi_level": {"−1.5 to 0 eV": 0.42, "−0.3 to 0 eV": 0.29, "0 to 0.3 eV": 0.35, "0 to 1.5 eV": 0.71}, "shares_at_the_fermi_level_percent": {"Ti 3d": 65, "Al 3p": 15, "Pt 5d": 12, "the rest": 8}, "states_at_the_fermi_level_per_eV_per_atom_of_its_element": {"Ti 3d": 0.32, "Pt 5d": 0.066, "Al 3p": 0.04}}, "structure": {"cell": {"a": 8.658, "b": 8.695, "c": 12.266}, "sites": [["Ti", "2a", 0, 0, 0], ["Ti", "2a", 0, 0, 0.4251], ["Ti", "4c", 0.2419, 0, 0.5904], ["Ti", "8e", 0.2094, 0.215, 0.2096], ["Pt", "2a", 0, 0, 0.7139], ["Pt", "2b", 0, 0.5, 0.2137], ["Pt", "2b", 0, 0.5, 0.712], ["Pt", "8e", 0.2497, 0.2474, 0.9606], ["Al", "2a", 0, 0, 0.2133], ["Al", "4c", 0.2466, 0, 0.8346], ["Al", "4c", 0.3031, 0, 0.0595], ["Al", "4c", 0.3045, 0, 0.365], ["Al", "4d", 0, 0.2455, 0.5882], ["Al", "4d", 0, 0.2437, 0.8323], ["Al", "4d", 0, 0.3139, 0.0539], ["Al", "4d", 0, 0.3044, 0.3638]], "relaxed_in": "r²SCAN", "starting_structure": "a guess, made by putting other elements into another crystal's structure, and relaxing or resizing it with learned potentials"}, "ground_state": {"method": "r²SCAN", "program": "our DFT code", "energy_above_hull_meV_per_atom": 0, "magnetic_order": "ferrimagnetic", "kind_of_order_is_decided_in_this_method": false}, "notes_on_the_results": {"notes": ["Within 1.5 eV of the Fermi level the density of states, per eV and atom and averaged over about 0.1 eV, is highest (0.88) at +1.15 eV. Within 1.5 eV of the Fermi level it is lowest (0.13) at the Fermi level.", "The remaining notes are on the crystal's structure and ground state.", "The magnetic order is undecided, since the lowest states are too close to rank with confidence.", "In its magnetic order, a distortion shifts atoms by up to 0.02 Å, which is averaged out in the structure that is given."]}, "run_times": {"this_property": ["Our DFT code, r²SCAN single point with density of states (30 atoms, 5×5×5 k-mesh, 10×10×10 k-mesh for the density of states, spin-polarised): 19 min on 16 vCPUs (Intel Xeon)."]}}